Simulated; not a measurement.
{"property": "energy of slip along a plane", "host": "TiN", "host_structure": "rock-salt", "slip": "slip by 1/6[-1 -1 2] on (1 1 1)", "series": ["The slip by 1/6[-1 -1 2] on (1 1 1) in rock-salt crystals", "Slip in rock-salt TiN"], "definition": "It's the generalised stacking-fault energy: the excess over the perfect crystal, for each unit of area, as the crystal above a plane slips on that below. Its highest value is the unstable fault energy, and isn't a dislocation's Peierls barrier. On the straight path the atoms and the cell relax only along the normal. No atom relaxes along the vector, and the plane keeps its smallest cell, so a lower route may exist.", "method": "r²SCAN, with plane waves and PAW, in a leaning periodic cell of 18 atoms with no vacuum, and one slip plane in its 22 Å. The learned potential PET-MAD mapped 77 shifts, up to 0.6 Å to either side of the straight path. It found no route over 4% lower, and r²SCAN's top fell by under 2% when it was shaken and freed sideways. The plane waves faded out smoothly about a cutoff of 510 eV, with Gaussian smearing of 0.2 eV, and energies are taken to zero width. It was relaxed on 11×11×2 k-points, and its energy is on 19×19×2. The DFT code's search for lower electronic states ran on each final structure, and included magnetic ones. PBEsol, RPBE and LDA repeated the highest points and the end as single points on r²SCAN's structures, at 480, 480 and 480 eV. The structures were scaled by 0.993 for PBEsol, 1.010 for RPBE and 0.986 for LDA, which brings the pure host to that functional's own volume. There is no spin–orbit coupling, and no vibration or temperature. Neighbours are listed out to 2.58 Å, or to 1.22 times the nearest one's distance if that is more.", "known_errors": "The energy of slip hasn't been checked against measurements. Cells half as long again moved six curves' tops by 0.3% on average. A search on a wider grid, with about four times the points, found no lower unbroken path for any of 20 curves drawn at random.", "geometry_r2SCAN": {"vector_in_the_printed_cells_ang": [-1.496, -0.864, 0.0], "its_length_ang": 1.728, "gap_between_the_atomic_planes_ang": 1.222}, "straight_path": {"highest_energy_mJ_per_m2": {"r2SCAN": 1673, "PBEsol": 1680, "RPBE": 1452, "LDA": 1778}, "agreement": "The methods agree on the sign. They span 326, or 20% of their mean size.", "its_share_of_the_vector": 0.6, "steepest_slope_r2SCAN_GPa": 26.73, "curve_r2SCAN": {"share_of_the_vector": [0.1, 0.2, 0.3, 0.4, 0.5, 0.6, 0.7, 0.8, 0.9, 1.0], "energy_mJ_per_m2": [175, 580, 1033, 1399, 1617, 1673, 1580, 1384, 1177, 1082], "restoring_stress_GPa": [18.59, 26.38, 24.6, 17.25, 8.01, -1.12, -8.83, -12.62, -9.83, 0.0], "expansion_along_the_normal_ang": [0.02, 0.06, 0.1, 0.16, 0.2, 0.22, 0.23, 0.23, 0.21, 0.21], "shortest_distance_across_the_plane_ang": ["Ti–N 2.07", "Ti–N 2.05", "Ti–N 2.06", "Ti–N 2.08", "Ti–N 2.10", "Ti–N 2.12", "Ti–N 2.12", "Ti–N 2.13", "Ti–N 2.16", "Ti–N 2.21"]}, "at_the_highest_point_r2SCAN": {"on_the_coarser_mesh_mJ_per_m2": 1663, "nearest_inequivalent_atoms": [{"element": "Ti", "height_ang": -3.13, "neighbours_ang": "3 N at 2.103, 3 N at 2.128", "bader_charge_e": 1.83}, {"element": "N", "height_ang": -1.93, "neighbours_ang": "3 Ti at 2.098, 3 Ti at 2.103", "bader_charge_e": -1.86}, {"element": "Ti", "height_ang": -0.74, "neighbours_ang": "3 N at 2.098, 2 N at 2.117", "bader_charge_e": 1.71}, {"element": "N", "height_ang": 0.74, "neighbours_ang": "5 Ti at 2.116", "bader_charge_e": -1.73}, {"element": "Ti", "height_ang": 1.96, "neighbours_ang": "3 N at 2.110, 3 N at 2.116", "bader_charge_e": 1.86}, {"element": "N", "height_ang": 3.18, "neighbours_ang": "6 Ti at 2.109", "bader_charge_e": -1.84}], "cell_ang": [[2.993, 0.0, 0.0], [1.496, 2.592, 0.0], [-0.898, -0.518, 22.216]], "atoms_ang": ["N 2.993 1.728 0.576", "Ti 1.496 0.864 1.806", "N 0.000 0.000 3.023", "Ti 2.993 1.728 4.227", "N 1.496 0.864 5.467", "Ti 0.000 0.000 6.710", "N 2.993 1.728 7.909", "Ti 1.496 0.864 9.099", "N 3.591 2.073 10.587", "Ti 2.095 1.210 11.808", "N 0.599 0.346 13.019", "Ti 3.591 2.073 14.227", "N 2.095 1.210 15.465", "Ti 0.599 0.346 16.688", "N 3.591 2.073 17.905", "Ti 2.095 1.210 19.127", "N 0.599 0.346 20.350", "Ti 3.591 2.073 21.568"]}}, "energy_at_the_straight_path's_end_mJ_per_m2": {"r2SCAN": 1082, "PBEsol": 1047, "RPBE": 950, "LDA": 1096}, "perfect_crystal_r2SCAN": {"space_group": "Fm-3m (225)", "unstrained_cell_to_which_the_indices_refer": {"a_ang": 4.232, "b_ang": 4.232, "c_ang": 4.232, "alpha": 90.0, "beta": 90.0, "gamma": 90.0}, "bulk_modulus_at_fixed_shape_and_sites_GPa": 296, "atoms": [{"element": "N", "neighbours_ang": "6 Ti at 2.116", "bader_charge_e": -1.83}, {"element": "Ti", "neighbours_ang": "6 N at 2.116", "bader_charge_e": 1.83}]}, "run_times": ["r²SCAN relaxation of the perfect crystal, in the DFT code (2 atoms): 21 s on 8 vCPUs (AMD EPYC).", "a search of paths of slip on the learned potential PET-MAD (10 atoms): 25 s on 16 vCPUs (AMD EPYC).", "r²SCAN single points of the perfect crystal, in the DFT code (18 atoms): 70 s on 8 vCPUs (AMD EPYC).", "r²SCAN relaxations and single points along a slip, in the DFT code, 2 runs (18 atoms): 158 to 864 s each on 16 vCPUs (AMD EPYC).", "PBEsol search for the perfect crystal's volume, in the DFT code (2 atoms): 8 s on 8 vCPUs (AMD EPYC).", "PBEsol single points on r²SCAN's structures, in the DFT code (18 atoms): 84 s on 16 vCPUs (AMD EPYC).", "RPBE search for the perfect crystal's volume, in the DFT code (2 atoms): 6 s on 8 vCPUs (AMD EPYC).", "RPBE single points on r²SCAN's structures, in the DFT code (18 atoms): 91 s on 16 vCPUs (AMD EPYC).", "LDA search for the perfect crystal's volume, in the DFT code (2 atoms): 5 s on 8 vCPUs (AMD EPYC).", "LDA single points on r²SCAN's structures, in the DFT code (18 atoms): 74 s on 16 vCPUs (AMD EPYC)."]}